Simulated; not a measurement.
{"material": "P3₁21 Te(10-10) on P4mm BaTiO₃(210)", "family": "junctions of semiconductors and insulators", "design": {"substrate": "BaTiO3", "film": "Te", "fit": 1}, "method": "One abrupt interface between two stoichiometric slabs in vacuum, at 0 K, with the film strained to the substrate. Indices are on the axes of each space group's standard setting. Each crystal was relaxed beforehand in r²SCAN+rVV10 in VASP. The learned potential PET-MAD ranked its faces and endings, and with D3 chose the arrangement, and but for magnetic metals and some other magnets set the film's thinning and inner displacements and each slab's far face, which DFT holds as they are. r²SCAN+rVV10 in our DFT code (PAW, 480 eV, dipole correction) relaxed up to 6 Å on each side of the interface, and the same atoms of each slab alone, for up to three pairs of endings. The values are those of the pair with the highest work of separation less the cost of its two cuts, which is the potential's less what the bare slabs gain in DFT. Band edges are those of the unstrained bulk crystals in HSE06, plus any spin–orbit shift from r²SCAN in VASP, lined up by the atoms' potentials in each slab's middle, and followed to the interface along any field there.", "check_against_measurements": {"summary": "The valence offsets were compared with published measurements on 103 pairs, whatever face was measured, and the conduction offsets on 40, many of them derived from measured gaps. They were 0.91 and 0.93 eV off (root mean square). Half of the valence offsets were within 0.38 eV, but 19 missed by over 1 eV, and the worst by 3.9 eV. Sorted afterwards, those with a face that is said to be made neutral by a partly filled plane, or with a warning of a field, did no better than predicting no change, and those with a gap of over 6 eV were about 1.2 eV off. The work and the dipole are unchecked. About a fifth of the library was added after this comparison: most of its magnets, ordered alloys and semimetals, every crystal of over 24 atoms, and those with Pr, Nd or a noble gas.", "properties": {"valence offset": {"bar": "missed, with a mean error in a change of 0.92 eV, against a bar of 0.35 and 1.76 for predicting no change", "least_change_taken_as_resolved": "0.95 eV"}, "conduction offset": {"bar": "missed, with a mean error in a change of 0.70 eV, against a bar of 0.35 and 1.42 for predicting no change", "least_change_taken_as_resolved": "0.95 eV"}}}, "warnings": ["Nothing tests how far the two crystals would react in time, or whether this interface could be grown. Other faces, endings or oxygen contents can give very different values."], "substrate": {"formula": "BaTiO3", "space_group": "P4mm", "lattice_lengths_A": [3.976, 3.976, 4.038], "face": "(210)", "cells_in_the_ending": 1, "outer_planes_before_relaxing": "BaO, TiO₂ at 0.9 Å, BaO at 1.8 Å, TiO₂ at 2.7 Å", "on_the_relaxed_bare_face": "each element's outermost atom lies at a depth of 0.0 Å for O, 0.2 Å for Ba and 1.0 Å for Ti", "hse06_gap_eV": 3.28, "r2scan_rvv10_gap_without_spin_orbit_coupling_eV": 2.21, "spin_orbit_coupling_included": true, "bare_ionisation_energy_eV": 5.13, "bare_electron_affinity_eV": 1.85}, "film": {"formula": "Te", "space_group": "P3_121", "lattice_lengths_A": [4.467, 4.467, 5.95], "face": "(10-10)", "cells_in_the_ending": 1, "outer_planes_before_relaxing": "Te, Te at 1.0 Å, Te at 2.1 Å", "note": "The lattice lengths are the unstrained crystal's, and the bare levels the strained film's.", "hse06_gap_eV": 0.41, "r2scan_rvv10_gap_without_spin_orbit_coupling_eV": 0.34, "spin_orbit_coupling_included": true, "bare_ionisation_energy_eV": 4.72, "bare_electron_affinity_eV": 4.31}, "fit": "4 cells of Te(10-10) on 3 of BaTiO₃(210), with [1-210] along [1-20], in 107.7 Å² and 237 atoms; the film is strained by +1.8% and −0.5% in the plane and −1.1% along its normal", "values": {"valence_offset_eV": 2.07, "conduction_offset_eV": -0.8, "work_of_separation_J_per_m2": 0.55, "shortest_distance_across_A": 2.02, "interface_dipole_eV": 1.66, "alignment": "straddling (type I), with the lower conduction edge in Te and the higher valence edge in Te"}, "standard_errors": {}, "definitions": {"valence_offset_eV": "The film's valence edge less the substrate's.", "conduction_offset_eV": "The film's conduction edge less the substrate's.", "work_of_separation_J_per_m2": "The energy to part the interface into two relaxed slabs, with the film still strained.", "shortest_distance_across_A": "The shortest distance between an atom of the substrate and one of the film.", "interface_dipole_eV": "How far joining raises the film's levels against the substrate's, from where a common vacuum level puts them."}, "search": ["the learned potential PET-MAD, with D3's dispersion, relaxed 64 placings of 2 pairs of endings, and has a work of separation of 0.59 J/m² for this one", "BaTiO₃ ends, before relaxing and in one cell of its face, in BaO, TiO₂ at 0.9 Å, BaO at 1.8 Å, TiO₂ at 2.7 Å", "Te ends, before relaxing and in one cell of its face, in Te, Te at 1.0 Å, Te at 2.1 Å", "Te is chiral, and the search may have laid it in either hand"], "other_endings": ["in the same DFT with BaTiO₃ ending in TiO₂, BaO at 0.9 Å, TiO₂ at 1.8 Å, BaO at 2.7 Å, which ranks 0.05 J/m² behind: valence offset +2.03 eV, conduction offset −0.85 eV, dipole +0.37 eV and work of separation 0.50 J/m², with a bare ionisation energy of 6.37 eV for BaTiO₃ and Te–O nearest across (its joined cell's furthest atom, of O, moved 1.36 Å; less sure, for a rearranged joined cell)"], "bonding": "shortest distance across 2.02 Å (Te–O, the film's atom first); contacts within 1.17 times their covalent radii and 0.7 Å of both atoms' shortest: Te–O 0.9 per nm² at 2.02 Å, Te–Ti 0.9 per nm² at 3.28 Å, Te–Ba 5.6 per nm² at 3.43–4.01 Å", "structure": {"cell_A": [[0.0, 8.891, 0.0], [-12.114, 0.0, 0.0], [0.0, 0.0, 56.0]], "symbols": "Ti O O Ba O Ti O O Ba O Ti O O Ba O Ti O O Ba O Ti O O Ba O Ti O O Ba O Ti O O Ba O Ti O O Ba O Ti O O Ba O Ti O O Ba O Ti O O Ba O Ti O O Ba O Ti O O Ba O Ti O O Ba O Ti O O Ba O Ti O O Ba O Ti O O Ba O Ti O O Ba O Ti O O Ba O Ti O O Ba O Ti O O Ba O Ti O O Ba O Ti O O Ba O Ti O O Ba O Ti O O Ba O Ti O O Ba O Ti O O Ba O Ti O O Ba O Ti O O Ba O Ti O O Ba O Ti O O Ba O Ti O O Ba O Ti O O Ba O Te Te Te Te Te Te Te Te Te Te Te Te Te Te Te Te Te Te Te Te Te Te Te Te Te Te Te Te Te Te Te Te Te Te Te Te Te Te Te Te Te Te Te Te Te Te Te Te Te Te Te Te Te Te Te Te Te Te Te Te Te Te Te Te Te Te Te Te Te Te Te Te", "substrate_atoms": 165, "positions_from_the_learned_potential_A": [[-6.02, 2.87, 7.24], [-4.2, 2.6, 6.81], [-6.08, 7.29, 7.25], [-8.08, 8.81, 7.89], [-6.1, 4.44, 7.99], [-5.99, 6.33, 8.7], [-4.13, 6.26, 8.92], [-6.12, 1.78, 8.64], [-8.07, 3.65, 9.83], [-6.13, 8.06, 9.8], [-5.98, 0.82, 10.73], [-4.15, 0.91, 10.59], [-6.11, 5.27, 10.75], [-8.06, 7.05, 11.51], [-6.12, 2.62, 11.52], [-5.99, 4.45, 12.45], [-4.12, 4.45, 12.45], [-6.1, 0.0, 12.45], [-8.06, 1.78, 13.33], [-6.1, 6.22, 13.33], [-5.99, 8.0, 14.22], [-4.12, 8.0, 14.22], [-6.1, 3.56, 14.22], [-8.06, 5.33, 15.11], [-6.1, 0.89, 15.11], [-5.99, 2.67, 16.0], [-4.12, 2.67, 16.0], [-6.1, 7.11, 16.0], [-8.06, 0.0, 16.89], [-6.1, 4.45, 16.89], [-5.99, 6.22, 17.78], [-4.12, 6.22, 17.78], [-6.1, 1.78, 17.78], [-8.06, 3.56, 18.67], [-6.1, 8.0, 18.67], [-5.99, 0.89, 19.56], [-4.12, 0.89, 19.56], [-6.1, 5.33, 19.56], [-8.05, 7.13, 20.47], [-6.11, 2.68, 20.42], [-5.95, 4.49, 21.32], [-4.14, 4.45, 21.35], [-6.1, 0.03, 21.31], [-8.05, 1.72, 22.17], [-6.13, 6.18, 22.25], [-6.0, 7.93, 23.2], [-4.12, 7.97, 23.14], [-6.11, 3.5, 23.06], [-8.02, 5.31, 24.27], [-6.14, 0.8, 24.14], [-5.97, 2.73, 24.72], [-4.1, 2.49, 24.85], [-6.13, 7.16, 24.85], [-8.07, 8.78, 25.7], [-6.13, 4.19, 25.69], [-1.98, 2.87, 7.24], [-0.16, 2.6, 6.81], [-2.04, 7.29, 7.25], [-4.05, 8.81, 7.89], [-2.06, 4.44, 7.99], [-1.96, 6.33, 8.7], [-0.09, 6.26, 8.92], [-2.09, 1.78, 8.64], [-4.03, 3.65, 9.83], [-2.09, 8.06, 9.8], [-1.94, 0.82, 10.73], [-0.11, 0.91, 10.59], [-2.07, 5.27, 10.75], [-4.03, 7.05, 11.51], [-2.08, 2.62, 11.52], [-1.95, 4.45, 12.45], [-0.08, 4.45, 12.45], [-2.06, 0.0, 12.45], [-4.03, 1.78, 13.33], [-2.06, 6.22, 13.33], [-1.95, 8.0, 14.22], [-0.08, 8.0, 14.22], [-2.06, 3.56, 14.22], [-4.03, 5.33, 15.11], [-2.06, 0.89, 15.11], [-1.95, 2.67, 16.0], [-0.08, 2.67, 16.0], [-2.06, 7.11, 16.0], [-4.03, 0.0, 16.89], [-2.06, 4.45, 16.89], [-1.95, 6.22, 17.78], [-0.08, 6.22, 17.78], [-2.06, 1.78, 17.78], [-4.03, 3.56, 18.67], [-2.06, 8.0, 18.67], [-1.95, 0.89, 19.56], [-0.08, 0.89, 19.56], [-2.06, 5.33, 19.56], [-4.02, 7.13, 20.48], [-2.06, 2.68, 20.43], [-1.92, 4.49, 21.33], [-0.08, 4.45, 21.37], [-2.07, 0.02, 21.3], [-4.02, 1.73, 22.17], [-2.08, 6.19, 22.23], [-1.98, 7.93, 23.2], [-0.07, 7.97, 23.12], [-2.09, 3.54, 23.06], [-4.02, 5.35, 24.36], [-2.1, 0.78, 24.1], [-2.01, 2.76, 24.71], [-0.11, 2.48, 24.82], [-2.06, 7.16, 24.85], [-4.02, 8.87, 25.74], [-2.06, 4.16, 25.73], [-10.06, 2.87, 7.24], [-8.24, 2.6, 6.81], [-10.12, 7.29, 7.25], [-0.01, 8.81, 7.89], [-10.14, 4.44, 7.99], [-10.03, 6.33, 8.7], [-8.17, 6.26, 8.92], [-10.16, 1.78, 8.64], [-12.11, 3.65, 9.83], [-10.16, 8.06, 9.8], [-10.02, 0.82, 10.73], [-8.18, 0.91, 10.59], [-10.15, 5.27, 10.75], [-12.1, 7.05, 11.51], [-10.15, 2.62, 11.52], [-10.03, 4.45, 12.45], [-8.16, 4.45, 12.45], [-10.14, 0.0, 12.45], [-12.1, 1.78, 13.33], [-10.14, 6.22, 13.33], [-10.03, 8.0, 14.22], [-8.16, 8.0, 14.22], [-10.14, 3.56, 14.22], [-12.1, 5.33, 15.11], [-10.14, 0.89, 15.11], [-10.03, 2.67, 16.0], [-8.16, 2.67, 16.0], [-10.14, 7.11, 16.0], [-12.1, 0.0, 16.89], [-10.14, 4.45, 16.89], [-10.03, 6.22, 17.78], [-8.16, 6.22, 17.78], [-10.14, 1.78, 17.78], [-12.1, 3.56, 18.67], [-10.14, 8.0, 18.67], [-10.03, 0.89, 19.56], [-8.16, 0.89, 19.56], [-10.14, 5.33, 19.56], [-12.11, 7.14, 20.47], [-10.14, 2.69, 20.47], [-10.01, 4.48, 21.29], [-8.2, 4.45, 21.37], [-10.14, 0.04, 21.31], [-0.01, 1.73, 22.18], [-10.16, 6.21, 22.23], [-10.05, 7.86, 23.16], [-8.17, 7.98, 23.11], [-10.13, 3.6, 23.2], [-0.01, 5.32, 24.37], [-10.15, 0.83, 24.17], [-10.01, 2.63, 24.72], [-8.16, 2.49, 24.9], [-10.11, 7.14, 24.84], [-0.04, 8.83, 25.64], [-10.29, 3.84, 26.14], [-9.96, 0.13, 49.19], [-7.92, 7.35, 48.3], [-5.91, 0.19, 47.2], [-9.89, 6.86, 45.34], [-7.86, 0.68, 44.34], [-5.83, 6.87, 43.32], [-9.87, 0.2, 41.53], [-7.86, 7.35, 40.52], [-5.83, 0.2, 39.5], [-9.87, 6.87, 37.7], [-7.86, 0.68, 36.69], [-5.83, 6.87, 35.68], [-9.87, 0.2, 33.88], [-7.86, 7.35, 32.87], [-5.8, 0.2, 31.87], [-9.79, 6.85, 30.13], [-7.84, 0.74, 29.12], [-5.66, 6.73, 28.12], [-3.9, 0.13, 49.19], [-1.86, 7.35, 48.3], [-11.96, 0.19, 47.2], [-3.83, 6.86, 45.34], [-1.8, 0.68, 44.34], [-11.89, 6.87, 43.32], [-3.81, 0.2, 41.53], [-1.8, 7.35, 40.52], [-11.89, 0.2, 39.5], [-3.81, 6.87, 37.7], [-1.8, 0.68, 36.69], [-11.89, 6.87, 35.68], [-3.81, 0.2, 33.88], [-1.8, 7.35, 32.87], [-11.9, 0.21, 31.85], [-3.77, 6.81, 30.21], [-1.68, 0.83, 28.79], [-11.89, 6.69, 28.26], [-9.96, 4.57, 49.19], [-7.92, 2.9, 48.3], [-5.91, 4.64, 47.2], [-9.89, 2.42, 45.34], [-7.86, 5.13, 44.34], [-5.83, 2.42, 43.32], [-9.87, 4.64, 41.53], [-7.86, 2.9, 40.52], [-5.83, 4.65, 39.5], [-9.87, 2.42, 37.7], [-7.86, 5.13, 36.69], [-5.83, 2.42, 35.68], [-9.87, 4.64, 33.88], [-7.86, 2.9, 32.87], [-5.83, 4.63, 31.85], [-9.87, 2.62, 29.83], [-7.86, 5.15, 28.89], [-5.87, 2.42, 28.02], [-3.9, 4.57, 49.19], [-1.86, 2.9, 48.3], [-11.96, 4.64, 47.2], [-3.83, 2.42, 45.34], [-1.8, 5.13, 44.34], [-11.89, 2.42, 43.32], [-3.81, 4.64, 41.53], [-1.8, 2.9, 40.52], [-11.89, 4.65, 39.5], [-3.81, 2.42, 37.7], [-1.8, 5.13, 36.69], [-11.89, 2.42, 35.68], [-3.81, 4.64, 33.88], [-1.8, 2.9, 32.87], [-11.9, 4.64, 31.86], [-3.74, 2.38, 29.91], [-1.88, 5.04, 29.1], [-11.47, 2.81, 27.53]], "relaxed_positions_A": [[-6.02, 2.87, 7.24], [-4.2, 2.6, 6.81], [-6.08, 7.29, 7.25], [-8.08, 8.81, 7.89], [-6.1, 4.44, 7.99], [-5.99, 6.33, 8.7], [-4.13, 6.26, 8.92], [-6.12, 1.78, 8.64], [-8.07, 3.65, 9.83], [-6.13, 8.06, 9.8], [-5.98, 0.82, 10.73], [-4.15, 0.91, 10.59], [-6.11, 5.27, 10.75], [-8.06, 7.05, 11.51], [-6.12, 2.62, 11.52], [-5.99, 4.45, 12.45], [-4.12, 4.45, 12.45], [-6.1, 0.0, 12.45], [-8.06, 1.78, 13.33], [-6.1, 6.22, 13.33], [-5.99, 8.0, 14.22], [-4.12, 8.0, 14.22], [-6.1, 3.56, 14.22], [-8.06, 5.33, 15.11], [-6.1, 0.89, 15.11], [-5.99, 2.67, 16.0], [-4.12, 2.67, 16.0], [-6.1, 7.11, 16.0], [-8.06, 0.0, 16.89], [-6.1, 4.45, 16.89], [-5.99, 6.22, 17.78], [-4.12, 6.22, 17.78], [-6.1, 1.78, 17.78], [-8.06, 3.56, 18.67], [-6.1, 8.0, 18.67], [-5.99, 0.89, 19.56], [-4.12, 0.89, 19.56], [-6.1, 5.33, 19.56], [-8.05, 7.13, 20.46], [-6.11, 2.68, 20.43], [-5.95, 4.48, 21.31], [-4.14, 4.45, 21.35], [-6.1, 0.03, 21.31], [-8.05, 1.72, 22.17], [-6.13, 6.18, 22.24], [-6.01, 7.93, 23.18], [-4.12, 7.97, 23.13], [-6.11, 3.51, 23.08], [-8.02, 5.31, 24.23], [-6.14, 0.8, 24.14], [-5.98, 2.72, 24.72], [-4.1, 2.48, 24.86], [-6.13, 7.16, 24.84], [-8.09, 8.77, 25.68], [-6.14, 4.16, 25.72], [-1.98, 2.87, 7.24], [-0.16, 2.6, 6.81], [-2.04, 7.29, 7.25], [-4.05, 8.81, 7.89], [-2.06, 4.44, 7.99], [-1.96, 6.33, 8.7], [-0.09, 6.26, 8.92], [-2.09, 1.78, 8.64], [-4.03, 3.65, 9.83], [-2.09, 8.06, 9.8], [-1.94, 0.82, 10.73], [-0.11, 0.91, 10.59], [-2.07, 5.27, 10.75], [-4.03, 7.05, 11.51], [-2.08, 2.62, 11.52], [-1.95, 4.45, 12.45], [-0.08, 4.45, 12.45], [-2.06, 0.0, 12.45], [-4.03, 1.78, 13.33], [-2.06, 6.22, 13.33], [-1.95, 8.0, 14.22], [-0.08, 8.0, 14.22], [-2.06, 3.56, 14.22], [-4.03, 5.33, 15.11], [-2.06, 0.89, 15.11], [-1.95, 2.67, 16.0], [-0.08, 2.67, 16.0], [-2.06, 7.11, 16.0], [-4.03, 0.0, 16.89], [-2.06, 4.45, 16.89], [-1.95, 6.22, 17.78], [-0.08, 6.22, 17.78], [-2.06, 1.78, 17.78], [-4.03, 3.56, 18.67], [-2.06, 8.0, 18.67], [-1.95, 0.89, 19.56], [-0.08, 0.89, 19.56], [-2.06, 5.33, 19.56], [-4.02, 7.13, 20.47], [-2.06, 2.68, 20.44], [-1.92, 4.49, 21.32], [-0.08, 4.45, 21.38], [-2.07, 0.03, 21.3], [-4.02, 1.73, 22.17], [-2.08, 6.19, 22.23], [-1.99, 7.93, 23.18], [-0.07, 7.97, 23.11], [-2.08, 3.55, 23.08], [-4.03, 5.35, 24.34], [-2.09, 0.79, 24.1], [-2.02, 2.76, 24.73], [-0.1, 2.48, 24.85], [-2.06, 7.16, 24.84], [-4.03, 8.85, 25.72], [-2.07, 4.16, 25.75], [-10.06, 2.87, 7.24], [-8.24, 2.6, 6.81], [-10.12, 7.29, 7.25], [-0.01, 8.81, 7.89], [-10.14, 4.44, 7.99], [-10.03, 6.33, 8.7], [-8.17, 6.26, 8.92], [-10.16, 1.78, 8.64], [-12.11, 3.65, 9.83], [-10.16, 8.06, 9.8], [-10.02, 0.82, 10.73], [-8.18, 0.91, 10.59], [-10.15, 5.27, 10.75], [-12.1, 7.05, 11.51], [-10.15, 2.62, 11.52], [-10.03, 4.45, 12.45], [-8.16, 4.45, 12.45], [-10.14, 0.0, 12.45], [-12.1, 1.78, 13.33], [-10.14, 6.22, 13.33], [-10.03, 8.0, 14.22], [-8.16, 8.0, 14.22], [-10.14, 3.56, 14.22], [-12.1, 5.33, 15.11], [-10.14, 0.89, 15.11], [-10.03, 2.67, 16.0], [-8.16, 2.67, 16.0], [-10.14, 7.11, 16.0], [-12.1, 0.0, 16.89], [-10.14, 4.45, 16.89], [-10.03, 6.22, 17.78], [-8.16, 6.22, 17.78], [-10.14, 1.78, 17.78], [-12.1, 3.56, 18.67], [-10.14, 8.0, 18.67], [-10.03, 0.89, 19.56], [-8.16, 0.89, 19.56], [-10.14, 5.33, 19.56], [-12.11, 7.14, 20.47], [-10.14, 2.7, 20.48], [-10.01, 4.47, 21.28], [-8.19, 4.45, 21.37], [-10.14, 0.05, 21.31], [-0.02, 1.74, 22.19], [-10.16, 6.21, 22.22], [-10.06, 7.86, 23.14], [-8.17, 7.98, 23.1], [-10.13, 3.6, 23.21], [-0.02, 5.32, 24.32], [-10.15, 0.84, 24.14], [-10.01, 2.62, 24.72], [-8.17, 2.49, 24.92], [-10.11, 7.15, 24.83], [-0.05, 8.83, 25.62], [-10.3, 3.86, 26.17], [-9.95, 0.11, 49.18], [-7.91, 7.34, 48.29], [-5.9, 0.18, 47.19], [-9.89, 6.85, 45.33], [-7.86, 0.67, 44.33], [-5.83, 6.86, 43.32], [-9.87, 0.19, 41.52], [-7.86, 7.34, 40.51], [-5.83, 0.19, 39.49], [-9.87, 6.85, 37.7], [-7.86, 0.67, 36.69], [-5.83, 6.86, 35.67], [-9.87, 0.19, 33.88], [-7.86, 7.34, 32.86], [-5.81, 0.21, 31.87], [-9.84, 6.85, 30.14], [-7.84, 0.76, 29.15], [-5.69, 6.71, 28.15], [-3.9, 0.11, 49.18], [-1.85, 7.34, 48.29], [-11.96, 0.18, 47.19], [-3.83, 6.85, 45.33], [-1.8, 0.67, 44.33], [-11.89, 6.86, 43.32], [-3.81, 0.19, 41.52], [-1.8, 7.34, 40.51], [-11.89, 0.19, 39.49], [-3.81, 6.85, 37.7], [-1.8, 0.67, 36.69], [-11.89, 6.86, 35.67], [-3.81, 0.19, 33.88], [-1.8, 7.34, 32.86], [-11.9, 0.2, 31.85], [-3.82, 6.79, 30.24], [-1.76, 0.78, 28.77], [-11.92, 6.66, 28.27], [-9.95, 4.56, 49.18], [-7.91, 2.89, 48.29], [-5.9, 4.62, 47.19], [-9.89, 2.4, 45.33], [-7.86, 5.11, 44.33], [-5.83, 2.41, 43.32], [-9.87, 4.63, 41.52], [-7.86, 2.89, 40.51], [-5.83, 4.63, 39.49], [-9.87, 2.41, 37.7], [-7.86, 5.11, 36.69], [-5.83, 2.41, 35.67], [-9.87, 4.63, 33.88], [-7.86, 2.89, 32.86], [-5.83, 4.63, 31.84], [-9.85, 2.63, 29.84], [-7.89, 5.11, 28.98], [-5.93, 2.51, 27.99], [-3.9, 4.56, 49.18], [-1.85, 2.89, 48.29], [-11.96, 4.62, 47.19], [-3.83, 2.4, 45.33], [-1.8, 5.11, 44.33], [-11.89, 2.41, 43.32], [-3.81, 4.63, 41.52], [-1.8, 2.89, 40.51], [-11.89, 4.63, 39.49], [-3.81, 2.41, 37.7], [-1.8, 5.11, 36.69], [-11.89, 2.41, 35.67], [-3.81, 4.63, 33.88], [-1.8, 2.89, 32.86], [-11.91, 4.64, 31.86], [-3.77, 2.37, 29.86], [-1.93, 5.0, 29.13], [-11.42, 2.84, 27.5]], "largest_force_eV_per_A": 0.032}, "run_times": ["structure search with the learned potential PET-MAD and D3 (237 atoms): 638 s on 16 vCPUs (Intel Xeon).", "r²SCAN+rVV10 potentials and edges of a bulk crystal in our DFT code, 2 runs (3 to 5 atoms): 4 to 7 s each on 16 vCPUs (AMD EPYC, Intel Xeon).", "HSE06 band edges of a bulk crystal in our DFT code, 2 runs (3 to 5 atoms): 7 to 14 s each on 16 vCPUs (AMD EPYC, Intel Xeon).", "r²SCAN+rVV10 relaxation of a slab in our DFT code, 5 runs (72 to 237 atoms): 112 to 3,978 s each on 16 vCPUs (Intel Xeon).", "r²SCAN+rVV10 single point of a slab in our DFT code, 5 runs (72 to 237 atoms): 140 to 1,216 s each on 16 vCPUs (AMD EPYC, Intel Xeon)."]}